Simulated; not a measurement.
{"material": "Cmcm La₃TaO₇(001) on Pnma GdGaO₃(001)", "family": "junctions of semiconductors and insulators", "design": {"substrate": "GdGaO3", "film": "La3TaO7", "fit": 1}, "method": "One abrupt interface between two stoichiometric slabs in vacuum, at 0 K, with the film strained to the substrate. Indices are on the axes of each space group's standard setting. Each crystal was relaxed beforehand in r²SCAN+rVV10 in VASP. The learned potential PET-MAD ranked its faces and endings, and with D3 chose the arrangement, and but for magnetic metals and some other magnets set the film's thinning and inner displacements and each slab's far face, which DFT holds as they are. r²SCAN+rVV10 in our DFT code (PAW, 480 eV, dipole correction) relaxed up to 6 Å on each side of the interface, and the same atoms of each slab alone, for up to three pairs of endings. The values are those of the pair with the highest work of separation less the cost of its two cuts, which is the potential's less what the bare slabs gain in DFT. That pair's bare film is then compared, by its shape, with a table, made once beforehand, of the substrates that this library's calculations relaxed for the same cut of its face. Here the most like of them lies clearly above the lowest in a cell that tiles this one, of those with no more paired anions. So the film is also started from that lowest slab, strained to fit, and relaxed and run in the same way as the search's. It ends 0.13 J/m² lower, so the work of separation, the film's bare levels and the dipole are that film's. The field that carries the film's band edges to the interface in the joined cell is still fitted with the search's own film. Band edges are those of the unstrained bulk crystals in HSE06, plus any spin–orbit shift, lined up by the atoms' potentials in each slab's middle, and followed to the interface along any field there. The spin–orbit shifts of GdGaO₃ and La₃TaO₇ are from r²SCAN in VASP.", "check_against_measurements": {"summary": "The valence offsets were compared with published measurements on 103 pairs, whatever face was measured, and the conduction offsets on 40, many of them derived from measured gaps. They were 0.91 and 0.93 eV off (root mean square). Half of the valence offsets were within 0.38 eV, but 19 missed by over 1 eV, and the worst by 3.9 eV. Sorted afterwards, those with a face that is said to be made neutral by a partly filled plane, or with a warning of a field, did no better than predicting no change, and those with a gap of over 6 eV were about 1.2 eV off. The work and the dipole are unchecked. About a fifth of the library was added after this comparison: most of its magnets, ordered alloys and semimetals, every crystal of over 24 atoms, and those with Pr, Nd or a noble gas.", "properties": {"valence offset": {"bar": "missed, with a mean error in a change of 0.92 eV, against a bar of 0.35 and 1.76 for predicting no change", "least_change_taken_as_resolved": "0.95 eV"}, "conduction offset": {"bar": "missed, with a mean error in a change of 0.70 eV, against a bar of 0.35 and 1.42 for predicting no change", "least_change_taken_as_resolved": "0.95 eV"}}}, "known_limit": "Where our DFT code holds a lanthanide's 4f shell in the core, it uses pslibrary's PAW files with an added f projector. That projector was set by agreement with VASP, so a repeat in VASP isn't wholly independent.", "warnings": ["The 4f electrons of Gd are held in the core, as for a trivalent atom, by pslibrary's PAW files with an added f projector that was set by agreement with VASP.", "Nothing tests how far the two crystals would react in time, or whether this interface could be grown. Other faces, endings or oxygen contents can give very different values."], "caution": "Some of these results are doubtful; see the notes after them.", "substrate": {"formula": "GdGaO3", "space_group": "Pnma", "lattice_lengths_A": [5.528, 7.578, 5.285], "face": "(001)", "cells_in_the_ending": 1, "outer_planes_before_relaxing": "O₂, O at 0.5 Å, Gd₂Ga₂ at 1.0 Å, O at 1.6 Å", "on_the_relaxed_bare_face": "each element's outermost atom lies at a depth of 0.0 Å for O, 0.8 Å for Gd and 0.9 Å for Ga", "hse06_gap_eV": 5.82, "r2scan_rvv10_gap_without_spin_orbit_coupling_eV": 4.77, "spin_orbit_coupling_included": true, "bare_ionisation_energy_eV": 7.56, "bare_electron_affinity_eV": 1.74}, "film": {"formula": "La3TaO7", "space_group": "Cmcm", "lattice_lengths_A": [11.17, 7.529, 7.749], "face": "(001)", "cells_in_the_ending": 1, "outer_planes_before_relaxing": "LaTaO₂, O₂ at 0.5 Å, La₂O₃ at 2.2 Å", "on_the_relaxed_bare_face": "each element's outermost atom lies at a depth of 0.0 Å for O, 0.5 Å for La and 0.9 Å for Ta", "note": "The lattice lengths are the unstrained crystal's, and the bare levels the strained film's.", "hse06_gap_eV": 4.93, "r2scan_rvv10_gap_without_spin_orbit_coupling_eV": 3.94, "spin_orbit_coupling_included": true, "bare_ionisation_energy_eV": 5.78, "bare_electron_affinity_eV": 0.86}, "fit": "2 cells of La₃TaO₇(001) on 2 of GdGaO₃(001), with [010] along [010], in 83.8 Å² and 250 atoms; the film is strained by +0.7% and −1.0% in the plane and +0.4% along its normal", "values": {"valence_offset_eV": 0.64, "conduction_offset_eV": -0.26, "work_of_separation_J_per_m2": 1.73, "shortest_distance_across_A": 2.03, "interface_dipole_eV": -1.15, "alignment": "straddling (type I), with the lower conduction edge in La₃TaO₇ and the higher valence edge in La₃TaO₇"}, "standard_errors": {}, "definitions": {"valence_offset_eV": "The film's valence edge less the substrate's.", "conduction_offset_eV": "The film's conduction edge less the substrate's.", "work_of_separation_J_per_m2": "The energy to part the interface into two relaxed slabs, with the film still strained.", "shortest_distance_across_A": "The shortest distance between an atom of the substrate and one of the film.", "interface_dipole_eV": "How far joining raises the film's levels against the substrate's, from where a common vacuum level puts them."}, "search": ["the learned potential PET-MAD, with D3's dispersion, relaxed 32 placings of 2 pairs of endings, and has a work of separation of 1.91 J/m² for this one, against its own bare slabs", "GdGaO₃ ends, before relaxing and in one cell of its face, in O₂, O at 0.5 Å, Gd₂Ga₂ at 1.0 Å, O at 1.6 Å", "La₃TaO₇ ends, before relaxing and in one cell of its face, in LaTaO₂, O₂ at 0.5 Å, La₂O₃ at 2.2 Å", "the potential has no spin, and was given Y in place of Gd"], "other_endings": ["with La₃TaO₇ ending in La₂O₃, LaTaO₂ at 1.8 Å, O₂ at 2.2 Å, the search's own cells rank 0.27 J/m² behind in the same DFT, and that pair was taken no further"], "bonding": "shortest distance across 2.03 Å (Ta–O, the film's atom first); contacts within 1.17 times their covalent radii and 0.7 Å of both atoms' shortest: Ta–O 2.4 per nm² at 2.03 Å, O–Gd 4.8 per nm² at 2.23–2.37 Å, La–O 2.4 per nm² at 2.36 Å", "structure": {"cell_A": [[0.0, 7.578, 0.0], [-11.057, 0.0, 0.0], [0.0, 0.0, 50.4]], "symbols": "O O O Gd Ga Ga Gd O O O O O O Gd Ga Ga Gd O O O O O O Gd Ga Ga Gd O O O O O O Gd Ga Ga Gd O O O O O O Gd Ga Ga Gd O O O O O O Gd Ga Ga Gd O O O O O O Gd Ga Ga Gd O O O O O O Gd Ga Ga Gd O O O O O O Gd Ga Ga Gd O O O O O O Gd Ga Ga Gd O O O O O O Gd Ga Ga Gd O O O O O O Gd Ga Ga Gd O O O O O O Gd Ga Ga Gd O O O O O O Gd Ga Ga Gd O O O La La O O O O O La Ta O O La La O O O O O La Ta O O La La O O O O O La Ta O O La La O O O O O La Ta O O La La O O O O O La Ta O O La La O O O O O La Ta O O La La O O O O O La Ta O O La La O O O O O La Ta O O La La O O O O O La Ta O O La La O O O O O La Ta O O", "substrate_atoms": 140, "positions_from_the_learned_potential_A": [[-3.7, 3.61, 6.74], [-3.7, 0.18, 6.74], [-5.41, 5.68, 7.16], [-2.6, 1.9, 7.51], [-5.36, 7.55, 7.64], [-5.36, 3.82, 7.64], [-3.1, 5.69, 7.55], [-0.31, 1.9, 7.83], [-1.63, 4.18, 8.59], [-1.62, 7.19, 8.59], [-4.45, 4.14, 9.3], [-4.45, 7.22, 9.3], [-2.99, 1.89, 9.65], [-0.37, 5.68, 10.08], [-2.75, 7.57, 10.2], [-2.75, 3.8, 10.2], [-5.18, 1.89, 10.31], [-2.55, 5.68, 10.76], [-1.12, 3.35, 11.26], [-1.12, 0.44, 11.26], [-3.87, 3.4, 11.79], [-3.87, 0.39, 11.79], [-5.36, 5.68, 12.31], [-2.42, 1.89, 12.75], [-5.53, 0.0, 12.84], [-5.53, 3.79, 12.84], [-3.11, 5.68, 12.93], [-0.17, 1.89, 13.37], [-1.66, 4.18, 13.89], [-1.66, 7.19, 13.89], [-4.42, 4.18, 14.43], [-4.42, 7.19, 14.43], [-2.93, 1.89, 14.95], [-0.35, 5.68, 15.39], [-2.76, 0.0, 15.48], [-2.76, 3.79, 15.48], [-5.18, 1.89, 15.57], [-2.6, 5.68, 16.01], [-1.11, 3.4, 16.53], [-1.11, 0.39, 16.53], [-3.87, 3.4, 17.08], [-3.87, 0.39, 17.08], [-5.36, 5.68, 17.6], [-2.42, 1.89, 18.04], [-5.53, 0.0, 18.12], [-5.53, 3.79, 18.12], [-3.11, 5.68, 18.21], [-0.17, 1.89, 18.65], [-1.69, 4.21, 19.12], [-1.67, 7.16, 19.15], [-4.41, 4.19, 19.75], [-4.4, 7.17, 19.74], [-2.95, 1.89, 20.23], [-0.36, 5.69, 20.62], [-2.75, 7.57, 20.79], [-2.75, 3.8, 20.78], [-5.14, 1.88, 20.79], [-2.54, 5.68, 21.37], [-0.99, 3.5, 21.54], [-1.01, 0.34, 21.61], [-3.84, 3.35, 22.45], [-3.79, 0.33, 22.51], [-5.23, 5.65, 22.97], [-2.59, 1.88, 23.69], [-5.66, 7.56, 23.17], [-5.56, 3.68, 23.2], [-3.04, 5.78, 23.59], [-0.22, 2.0, 23.81], [-1.77, 4.08, 24.19], [-1.54, 7.38, 24.28], [-9.22, 3.61, 6.74], [-9.23, 0.18, 6.74], [-10.94, 5.68, 7.16], [-8.13, 1.9, 7.51], [-10.89, 7.55, 7.64], [-10.89, 3.82, 7.64], [-8.63, 5.69, 7.55], [-5.84, 1.9, 7.83], [-7.15, 4.18, 8.59], [-7.15, 7.19, 8.59], [-9.98, 4.14, 9.3], [-9.98, 7.22, 9.3], [-8.52, 1.89, 9.65], [-5.9, 5.68, 10.08], [-8.28, 7.57, 10.2], [-8.28, 3.8, 10.2], [-10.71, 1.89, 10.31], [-8.08, 5.68, 10.76], [-6.65, 3.35, 11.26], [-6.65, 0.44, 11.26], [-9.4, 3.4, 11.79], [-9.4, 0.39, 11.79], [-10.89, 5.68, 12.31], [-7.94, 1.89, 12.75], [0.0, 0.0, 12.84], [0.0, 3.79, 12.84], [-8.64, 5.68, 12.93], [-5.69, 1.89, 13.37], [-7.19, 4.18, 13.89], [-7.19, 7.19, 13.89], [-9.95, 4.18, 14.43], [-9.95, 7.19, 14.43], [-8.46, 1.89, 14.95], [-5.88, 5.68, 15.39], [-8.29, 0.0, 15.48], [-8.29, 3.79, 15.48], [-10.71, 1.89, 15.57], [-8.13, 5.68, 16.01], [-6.63, 3.4, 16.53], [-6.63, 0.39, 16.53], [-9.4, 3.4, 17.08], [-9.4, 0.39, 17.08], [-10.89, 5.68, 17.6], [-7.94, 1.89, 18.04], [0.0, 0.0, 18.12], [0.0, 3.79, 18.12], [-8.64, 5.68, 18.21], [-5.69, 1.89, 18.65], [-7.2, 4.21, 19.15], [-7.21, 7.16, 19.13], [-9.93, 4.2, 19.74], [-9.93, 7.17, 19.74], [-8.48, 1.9, 20.24], [-5.89, 5.67, 20.62], [-8.28, 7.57, 20.78], [-8.28, 3.8, 20.79], [-10.67, 1.91, 20.79], [-8.07, 5.69, 21.38], [-6.55, 3.43, 21.63], [-6.52, 0.29, 21.55], [-9.33, 3.46, 22.51], [-9.37, 0.44, 22.46], [-10.76, 5.71, 22.99], [-8.08, 1.91, 23.66], [-0.04, 0.12, 23.2], [-0.15, 3.81, 23.17], [-8.57, 5.59, 23.6], [-5.72, 1.79, 23.81], [-7.06, 4.0, 24.28], [-7.29, 7.28, 24.18], [-3.87, 6.03, 43.58], [-10.28, 6.03, 43.59], [-1.55, 7.01, 43.66], [-8.74, 0.12, 43.6], [-5.41, 0.12, 43.61], [-0.17, 1.44, 42.07], [-2.92, 1.44, 42.07], [-7.07, 7.35, 41.86], [-1.54, 0.01, 41.82], [-2.98, 6.26, 41.47], [-0.11, 6.25, 41.47], [-10.09, 1.47, 39.82], [-4.06, 1.47, 39.82], [-1.54, 0.48, 39.84], [-5.65, 7.34, 39.86], [-8.5, 7.34, 39.86], [-2.92, 6.15, 38.17], [-0.18, 6.13, 38.16], [-7.07, 7.55, 37.91], [-1.54, 7.55, 37.91], [-0.17, 1.37, 37.65], [-2.91, 1.4, 37.66], [-4.06, 6.01, 35.97], [-10.08, 6.01, 35.96], [-1.55, 7.08, 35.96], [-8.51, 0.16, 35.97], [-5.64, 0.16, 35.96], [-0.17, 1.37, 34.28], [-2.91, 1.4, 34.27], [-7.07, 7.55, 34.02], [-1.55, 7.55, 34.02], [-2.92, 6.15, 33.76], [-0.18, 6.13, 33.76], [-10.09, 1.51, 32.07], [-4.06, 1.51, 32.07], [-1.54, 0.44, 32.07], [-5.64, 7.36, 32.07], [-8.51, 7.37, 32.07], [-2.96, 6.12, 30.42], [-0.27, 6.1, 30.14], [-7.02, 7.44, 30.14], [-1.6, 7.52, 30.09], [-0.1, 1.2, 29.87], [-2.79, 1.59, 30.09], [-4.2, 5.71, 28.05], [-9.72, 5.68, 28.05], [-2.32, 7.45, 28.18], [-8.27, 7.57, 28.09], [-5.41, 0.09, 28.35], [-0.29, 1.15, 26.74], [-2.77, 1.68, 25.88], [-6.7, 0.32, 26.38], [-1.65, 7.43, 26.29], [-3.33, 6.4, 25.85], [-0.58, 5.91, 26.55], [-9.4, 2.24, 43.58], [-4.75, 2.24, 43.59], [-7.08, 3.22, 43.66], [-3.21, 3.91, 43.6], [-10.94, 3.91, 43.61], [-5.7, 5.23, 42.07], [-8.45, 5.23, 42.07], [-1.54, 3.56, 41.86], [-7.07, 3.8, 41.82], [-8.51, 2.47, 41.47], [-5.64, 2.46, 41.47], [-4.56, 5.26, 39.82], [-9.59, 5.26, 39.82], [-7.07, 4.27, 39.84], [-0.12, 3.55, 39.86], [-2.97, 3.55, 39.86], [-8.45, 2.36, 38.17], [-5.71, 2.34, 38.16], [-1.55, 3.76, 37.91], [-7.07, 3.76, 37.91], [-5.69, 5.16, 37.65], [-8.44, 5.19, 37.66], [-9.59, 2.22, 35.97], [-4.55, 2.22, 35.96], [-7.07, 3.29, 35.96], [-2.98, 3.95, 35.97], [-0.11, 3.94, 35.96], [-5.7, 5.16, 34.28], [-8.44, 5.19, 34.27], [-1.54, 3.76, 34.02], [-7.07, 3.76, 34.02], [-8.45, 2.36, 33.76], [-5.71, 2.34, 33.76], [-4.56, 5.3, 32.07], [-9.59, 5.3, 32.07], [-7.07, 4.23, 32.07], [-0.11, 3.58, 32.07], [-2.98, 3.58, 32.07], [-8.46, 2.35, 30.42], [-5.71, 2.45, 30.14], [-1.51, 3.84, 30.16], [-7.12, 3.75, 30.08], [-5.75, 5.18, 29.87], [-8.42, 5.36, 30.08], [-9.59, 1.91, 28.17], [-4.03, 1.9, 28.11], [-7.84, 3.73, 28.18], [-2.74, 3.85, 28.08], [-10.95, 3.75, 28.36], [-6.15, 5.45, 26.6], [-8.86, 4.97, 25.87], [-1.16, 3.48, 26.39], [-7.18, 3.92, 26.29], [-8.28, 2.11, 25.84], [-5.79, 2.65, 26.71]], "relaxed_positions_A": [[-3.7, 3.61, 6.74], [-3.7, 0.18, 6.74], [-5.41, 5.68, 7.16], [-2.6, 1.9, 7.51], [-5.36, 7.55, 7.64], [-5.36, 3.82, 7.64], [-3.1, 5.69, 7.55], [-0.31, 1.9, 7.83], [-1.63, 4.18, 8.59], [-1.62, 7.19, 8.59], [-4.45, 4.14, 9.3], [-4.45, 7.22, 9.3], [-2.99, 1.89, 9.65], [-0.37, 5.68, 10.08], [-2.75, 7.57, 10.2], [-2.75, 3.8, 10.2], [-5.18, 1.89, 10.31], [-2.55, 5.68, 10.76], [-1.12, 3.35, 11.26], [-1.12, 0.44, 11.26], [-3.87, 3.4, 11.79], [-3.87, 0.39, 11.79], [-5.36, 5.68, 12.31], [-2.42, 1.89, 12.75], [-5.53, 0.0, 12.84], [-5.53, 3.79, 12.84], [-3.11, 5.68, 12.93], [-0.17, 1.89, 13.37], [-1.66, 4.18, 13.89], [-1.66, 7.19, 13.89], [-4.42, 4.18, 14.43], [-4.42, 7.19, 14.43], [-2.93, 1.89, 14.95], [-0.35, 5.68, 15.39], [-2.76, 0.0, 15.48], [-2.76, 3.79, 15.48], [-5.18, 1.89, 15.57], [-2.6, 5.68, 16.01], [-1.11, 3.4, 16.53], [-1.11, 0.39, 16.53], [-3.87, 3.4, 17.08], [-3.87, 0.39, 17.08], [-5.36, 5.68, 17.6], [-2.42, 1.89, 18.04], [-5.53, 0.0, 18.12], [-5.53, 3.79, 18.12], [-3.11, 5.68, 18.21], [-0.17, 1.89, 18.65], [-1.67, 4.19, 19.13], [-1.66, 7.18, 19.15], [-4.4, 4.17, 19.73], [-4.39, 7.19, 19.73], [-2.93, 1.89, 20.27], [-0.35, 5.7, 20.65], [-2.75, 7.57, 20.79], [-2.75, 3.8, 20.79], [-5.15, 1.88, 20.82], [-2.58, 5.69, 21.33], [-1.01, 3.52, 21.59], [-1.03, 0.32, 21.66], [-3.85, 3.4, 22.46], [-3.82, 0.33, 22.49], [-5.24, 5.67, 23.01], [-2.57, 1.88, 23.7], [-5.66, 7.56, 23.2], [-5.57, 3.7, 23.23], [-3.03, 5.77, 23.63], [-0.19, 1.98, 23.8], [-1.75, 4.05, 24.23], [-1.52, 7.39, 24.32], [-9.22, 3.61, 6.74], [-9.23, 0.18, 6.74], [-10.94, 5.68, 7.16], [-8.13, 1.9, 7.51], [-10.89, 7.55, 7.64], [-10.89, 3.82, 7.64], [-8.63, 5.69, 7.55], [-5.84, 1.9, 7.83], [-7.15, 4.18, 8.59], [-7.15, 7.19, 8.59], [-9.98, 4.14, 9.3], [-9.98, 7.22, 9.3], [-8.52, 1.89, 9.65], [-5.9, 5.68, 10.08], [-8.28, 7.57, 10.2], [-8.28, 3.8, 10.2], [-10.71, 1.89, 10.31], [-8.08, 5.68, 10.76], [-6.65, 3.35, 11.26], [-6.65, 0.44, 11.26], [-9.4, 3.4, 11.79], [-9.4, 0.39, 11.79], [-10.89, 5.68, 12.31], [-7.94, 1.89, 12.75], [0.0, 0.0, 12.84], [0.0, 3.79, 12.84], [-8.64, 5.68, 12.93], [-5.69, 1.89, 13.37], [-7.19, 4.18, 13.89], [-7.19, 7.19, 13.89], [-9.95, 4.18, 14.43], [-9.95, 7.19, 14.43], [-8.46, 1.89, 14.95], [-5.88, 5.68, 15.39], [-8.29, 0.0, 15.48], [-8.29, 3.79, 15.48], [-10.71, 1.89, 15.57], [-8.13, 5.68, 16.01], [-6.63, 3.4, 16.53], [-6.63, 0.39, 16.53], [-9.4, 3.4, 17.08], [-9.4, 0.39, 17.08], [-10.89, 5.68, 17.6], [-7.94, 1.89, 18.04], [0.0, 0.0, 18.12], [0.0, 3.79, 18.12], [-8.64, 5.68, 18.21], [-5.69, 1.89, 18.65], [-7.18, 4.19, 19.15], [-7.2, 7.18, 19.13], [-9.92, 4.18, 19.73], [-9.92, 7.2, 19.73], [-8.46, 1.9, 20.28], [-5.88, 5.67, 20.65], [-8.28, 7.57, 20.79], [-8.28, 3.8, 20.8], [-10.68, 1.91, 20.82], [-8.1, 5.68, 21.34], [-6.57, 3.46, 21.67], [-6.54, 0.28, 21.59], [-9.35, 3.47, 22.5], [-9.38, 0.39, 22.47], [-10.78, 5.7, 23.02], [-8.07, 1.91, 23.67], [-0.04, 0.1, 23.23], [-0.14, 3.8, 23.21], [-8.57, 5.6, 23.64], [-5.69, 1.81, 23.8], [-7.05, 3.99, 24.33], [-7.27, 7.31, 24.22], [-3.88, 6.03, 43.65], [-10.29, 6.03, 43.66], [-1.56, 7.0, 43.73], [-8.75, 0.11, 43.67], [-5.42, 0.11, 43.68], [-0.18, 1.44, 42.14], [-2.93, 1.44, 42.13], [-7.08, 7.35, 41.93], [-1.56, 0.01, 41.89], [-2.99, 6.25, 41.53], [-0.12, 6.25, 41.54], [-10.1, 1.47, 39.89], [-4.07, 1.47, 39.89], [-1.55, 0.48, 39.9], [-5.66, 7.33, 39.92], [-8.51, 7.34, 39.93], [-2.93, 6.14, 38.24], [-0.19, 6.12, 38.23], [-7.09, 7.55, 37.98], [-1.56, 7.54, 37.98], [-0.18, 1.37, 37.72], [-2.92, 1.39, 37.72], [-4.07, 6.0, 36.03], [-10.09, 6.01, 36.03], [-1.56, 7.07, 36.03], [-8.52, 0.15, 36.03], [-5.65, 0.15, 36.03], [-0.18, 1.37, 34.34], [-2.92, 1.39, 34.34], [-7.08, 7.55, 34.08], [-1.56, 7.54, 34.09], [-2.93, 6.14, 33.83], [-0.19, 6.12, 33.83], [-10.1, 1.51, 32.14], [-4.07, 1.5, 32.14], [-1.55, 0.44, 32.14], [-5.65, 7.36, 32.14], [-8.52, 7.36, 32.14], [-2.97, 6.11, 30.46], [-0.28, 6.07, 30.19], [-7.04, 7.46, 30.22], [-1.61, 7.52, 30.17], [-0.1, 1.17, 29.91], [-2.79, 1.58, 30.15], [-4.2, 5.72, 28.11], [-9.74, 5.69, 28.12], [-2.32, 7.46, 28.23], [-8.28, 7.56, 28.14], [-5.43, 0.09, 28.39], [-0.27, 1.15, 26.76], [-2.77, 1.66, 25.92], [-6.73, 0.29, 26.45], [-1.66, 7.45, 26.35], [-3.34, 6.4, 25.87], [-0.6, 5.92, 26.59], [-9.41, 2.24, 43.65], [-4.76, 2.24, 43.66], [-7.09, 3.21, 43.73], [-3.22, 3.9, 43.67], [-10.95, 3.9, 43.68], [-5.71, 5.22, 42.14], [-8.46, 5.22, 42.13], [-1.56, 3.56, 41.93], [-7.08, 3.8, 41.89], [-8.52, 2.46, 41.53], [-5.65, 2.46, 41.54], [-4.57, 5.26, 39.89], [-9.6, 5.26, 39.89], [-7.08, 4.26, 39.9], [-0.13, 3.55, 39.92], [-2.98, 3.55, 39.93], [-8.46, 2.35, 38.24], [-5.72, 2.33, 38.23], [-1.56, 3.76, 37.98], [-7.08, 3.76, 37.98], [-5.71, 5.16, 37.72], [-8.45, 5.18, 37.72], [-9.6, 2.22, 36.03], [-4.57, 2.22, 36.03], [-7.09, 3.28, 36.03], [-2.99, 3.94, 36.03], [-0.12, 3.94, 36.03], [-5.71, 5.15, 34.34], [-8.45, 5.18, 34.34], [-1.56, 3.76, 34.08], [-7.08, 3.75, 34.09], [-8.46, 2.35, 33.83], [-5.72, 2.33, 33.83], [-4.57, 5.3, 32.14], [-9.6, 5.29, 32.14], [-7.08, 4.23, 32.14], [-0.12, 3.57, 32.14], [-3.0, 3.57, 32.14], [-8.46, 2.33, 30.46], [-5.72, 2.43, 30.19], [-1.53, 3.85, 30.23], [-7.13, 3.75, 30.16], [-5.75, 5.16, 29.92], [-8.42, 5.35, 30.13], [-9.58, 1.92, 28.23], [-4.05, 1.9, 28.17], [-7.83, 3.72, 28.23], [-2.76, 3.86, 28.14], [-10.96, 3.75, 28.4], [-6.15, 5.44, 26.65], [-8.85, 4.99, 25.91], [-1.19, 3.5, 26.46], [-7.19, 3.9, 26.35], [-8.3, 2.12, 25.88], [-5.78, 2.63, 26.71]], "largest_force_eV_per_A": 0.039}, "notes_on_the_results": {"warnings": ["Alone, the slab of La₃TaO₇ has rearranged, moving an atom of O by 2.5 Å. Its bare levels are that slab's, and the work is measured against it.", "The joined cell is the search's own, and wasn't started again from the lower bare film, so it may not be the lowest. A lower one would have a higher work, and could have another line-up and dipole.", "The comparison with measurements had each search's own bare slabs and joined cell, so it doesn't test a work that is found this way."]}, "run_times": ["structure search with the learned potential PET-MAD and D3 (250 atoms): 669 s on 16 vCPUs (AMD EPYC).", "r²SCAN+rVV10 potentials and edges of a bulk crystal in our DFT code (20 atoms): 6 s on 16 vCPUs (AMD EPYC).", "HSE06 band edges of a bulk crystal in our DFT code (20 atoms): 21 s on 60 vCPUs (AMD EPYC).", "r²SCAN+rVV10 potentials and edges of a bulk crystal in our DFT code (22 atoms): 7 s on 16 vCPUs (AMD EPYC).", "HSE06 band edges of a bulk crystal in our DFT code (22 atoms): 7 s on 60 vCPUs (AMD EPYC).", "r²SCAN+rVV10 relaxation of a slab in our DFT code, 6 runs (140 to 250 atoms): 274 to 5,404 s each on 16 vCPUs (AMD EPYC, Intel Xeon).", "r²SCAN+rVV10 single point of a slab in our DFT code, 3 runs (140 to 250 atoms): 207 to 3,632 s each on 16 vCPUs (AMD EPYC, Intel Xeon).", "r²SCAN+rVV10 relaxation of a slab in our DFT code, 2 runs (110 atoms): 144 to 239 s each on 16 vCPUs (Intel Xeon).", "r²SCAN+rVV10 single point of a slab in our DFT code, 2 runs (110 atoms): 84 to 89 s each on 16 vCPUs (Intel Xeon).", "r²SCAN+rVV10 relaxation of the film that starts from the table's slab in our DFT code (110 atoms): 110 s on 16 vCPUs (Intel Xeon).", "r²SCAN+rVV10 single point of the film that starts from the table's slab in our DFT code (110 atoms): 83 s on 16 vCPUs (Intel Xeon).", "HSE06 band edges of GdGaO₃, at listed points and over the zone, in our DFT code (20 atoms): 14 s on 16 vCPUs (Intel Xeon).", "HSE06 band edges of La₃TaO₇, at listed points and over the zone, in our DFT code (22 atoms): 24 s on 16 vCPUs (AMD EPYC)."]}